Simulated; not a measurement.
{"title": "C dissolved in NiAl, between its sites and at its vacancies", "series": ["C in intermetallic compounds, at vacancies", "C in intermetallic compounds, between the sites", "Light impurities in NiAl, at Al vacancies", "Light impurities in NiAl, at Ni vacancies", "Light impurities in NiAl, between the sites"], "method": "Plane-wave PAW DFT in VASP 6.6.1, in a neutral periodic cell of the ideal crystal, of fixed size, with no spin–orbit coupling. The supercells have no spin, though PBEsol tested the guest's main structures for a moment. The learned potentials PET-OMat-S 1.0 and PET-MAD-S 1.6 proposed structures and shaped the optimiser's steps, and give none of the values. r²SCAN relaxed them with quicker settings: a coarse 2×2×2 k-mesh, a smearing of 0.2 eV, a cutoff of 400 eV, and softer PAW datasets, some with fewer semicore shells. Those also gave the guest's force constants, by central differences with the host held still. Its final energies are single points at 500 eV, with the recommended or harder datasets, on a 5×5×5 mesh in the coarse mesh's density (Harris's energy), extrapolated from a smearing of 0.1 eV to none. For those each structure was given any symmetry that it had within 0.1 Å, and stretched to those datasets' lattice, which was relaxed at 800 eV. r²SCAN+rVV10, PBEsol and RPBE gave single points at those structures on the coarse mesh, stretched to each one's own lattice (for r²SCAN+rVV10 only to first order, by the pressure), and take r²SCAN's correction for the mesh and its force constants. Each relaxed its own gases and elements.", "search": "Each potential relaxed the guest from starts all over the crystal and within 2.8 Å of each vacancy, and shook the lowest forms. Forms with a neighbour of another element in the vacancy, and the guest at that neighbour's site, were also sought. r²SCAN screened the unlike low ones by single points, and relaxed the likeliest. A lower form can be missed, and the guest meets no other defect or guest. Twenty random cases were searched again, harder and from another seed but with the same potentials. They gave no lower interstitial, and one trap that was 0.04 eV lower. ", "definitions": "A solution energy is that of putting one guest atom in the crystal, in the lowest form found, and is positive where that costs energy. It's static unless it has the zero-point energies, of the guest and the gas alone. At a vacancy the guest may take the empty site or lie beside it, and the removed atom joins its own pure element (face-centred cubic Al; face-centred cubic Ni), so those energies are lower in a crystal that is poor in that element, and the sites are not for one equilibrium. A binding energy is that gained when an interstitial guest meets a vacancy that is already there. A solubility is the guests per host atom in equilibrium with 1 bar of each named gas, for an ideal gas and guests that don't meet. Above about −2 it only says how far the guest's activity must fall for the solution to be dilute, and any compound that the guest forms with the host would cap it. Values at a temperature count the guest's own harmonic vibrations and its equivalent places, but not the host's vibrations, expansion, melting or changes of phase, which can be worth a decade or two. A relaxation volume is the defect's swelling of the crystal at a fixed shape: the rise in the cell's pressure times its volume, over the bulk modulus for an even scaling of the perfect crystal. A free crystal's can differ much where the crystal is anisotropic or its atoms shift under pressure, and a small one even in sign. The strain energy is roughly what the even swelling would release, and hasn't been taken off.", "known_errors": "We found no sound measurement for this sort of guest and host, so these values are unchecked. In tests, a still finer mesh moved solution and binding energies by up to 0.07 eV (6%) in eight cases, harder datasets at 600 eV by up to 0.04 eV (1%) in six, and a self-consistent density moved five solution energies by up to 0.03 eV (1%). Seventeen metals' vacancies were within 3% of a second program's. The fine mesh's own correction can be 0.6 eV (20 to 60%), so the other methods, which borrow it, aren't wholly independent. The cell's size wasn't tested. Relaxation volumes come from the coarse mesh, and were up to 12% off for five interstitials, and probably about 20% for copper's vacancy, though one doubtful test gave 50%.", "host": {"name": "NiAl", "structure": "CsCl type", "space_group": "Pm-3m (221)", "r²SCAN lattice constants, Å": [2.862, 2.862, 2.862], "r²SCAN bulk modulus, under a uniform stretch with no relaxation, GPa": 180, "supercell": "108 sites, about 12 Å or more from their images", "formation energy, eV per atom": {"r²SCAN": -0.69, "r²SCAN+rVV10": -0.69, "PBEsol": -0.68, "RPBE": -0.64}, "r²SCAN mean Bader charges, e": {"Ni": -1.88, "Al": 1.88}}, "forms": {"as an interstitial": {"solution energy, eV": {"from diamond": {"static": {"r²SCAN": 3.12, "r²SCAN+rVV10": 3.15, "PBEsol": 3.01, "RPBE": 2.85}}, "from CH₄, leaving H₂": {"static": {"r²SCAN": 4.47, "r²SCAN+rVV10": 4.37, "PBEsol": 4.31, "RPBE": 4.3}, "with zero-point energies": {"r²SCAN": 3.92, "r²SCAN+rVV10": 3.82, "PBEsol": 3.77, "RPBE": 3.77}}}, "agreement": "r²SCAN, r²SCAN+rVV10, PBEsol and RPBE put the static solution energy from diamond from 2.85 to 3.15 eV, a spread of 10% of r²SCAN's value.", "log₁₀ of the solubility in this form": {"under CH₄ and H₂": {"100 °C": {"r²SCAN": -49.5, "r²SCAN+rVV10": -48.2, "PBEsol": -47.5, "RPBE": -47.5}, "400 °C": {"r²SCAN": -24.9, "r²SCAN+rVV10": -24.2, "PBEsol": -23.8, "RPBE": -23.8}, "800 °C": {"r²SCAN": -13.3, "r²SCAN+rVV10": -12.9, "PBEsol": -12.6, "RPBE": -12.6}}}, "r²SCAN's lowest form": {"form": "The guest lies 1.43 Å from the nearest site, which is one of Ni.", "guest's nearest atoms' distances, Å": {"Ni": [1.79, 1.79], "Al": [2.04, 2.04, 2.04, 2.04]}, "guest's Bader charge, e": -2.29, "guest's Bader volume, Å³": 13.0, "quanta of the guest's vibrations, meV": [65, 65, 107], "relaxation volume, Å³": 10.3, "strain energy of the fixed cell, eV": 0.05, "atoms around the guest (x y z from it, Å)": "Ni 0.00 0.00 1.79; Ni 0.00 0.00 -1.79; Al -1.44 -1.44 0.00; Al 1.44 1.44 0.00; Al -1.44 1.44 0.00; Al 1.44 -1.44 0.00; Ni -2.89 0.00 -1.46; Ni 0.00 -2.89 -1.46; Ni -2.89 0.00 1.46; Ni 0.00 -2.89 1.46; Ni 2.89 0.00 -1.46; Ni 0.00 2.89 -1.46; Ni 2.89 0.00 1.46; Ni 0.00 2.89 1.46"}, "other low forms": [{"static energy over that form, eV": {"r²SCAN": 0.02, "r²SCAN+rVV10": 0.01, "PBEsol": 0.0, "RPBE": 0.0}, "in r²SCAN": {"form": "The guest lies 1.43 Å from the nearest site, which is one of Al.", "guest's nearest atoms' distances, Å": {"Al": [1.86, 1.86], "Ni": [1.96, 1.96, 1.96, 1.96]}, "guest's Bader charge, e": -1.88, "guest's Bader volume, Å³": 10.9, "quanta of the guest's vibrations, meV": [67, 67, 112], "relaxation volume, Å³": 10.8, "strain energy of the fixed cell, eV": 0.05, "atoms around the guest (x y z from it, Å)": "Al 0.00 1.86 0.00; Al 0.00 -1.86 0.00; Ni -1.38 0.00 1.38; Ni 1.38 0.00 -1.38; Ni 1.38 0.00 1.38; Ni -1.38 0.00 -1.38; Al 0.00 -1.48 2.86; Al -2.86 -1.48 0.00; Al 2.86 1.48 0.00; Al 0.00 1.48 -2.86; Al 2.86 -1.48 0.00; Al 0.00 -1.48 -2.86; Al 0.00 1.48 2.86; Al -2.86 1.48 0.00"}}]}, "at the Al vacancy": {"lone vacancy's formation energy, eV": {"r²SCAN": 2.31, "r²SCAN+rVV10": 2.35, "PBEsol": 2.21, "RPBE": 2.06}, "solution energy, with the making of the vacancy, eV": {"from diamond": {"static": {"r²SCAN": 4.12, "r²SCAN+rVV10": 4.17, "PBEsol": 3.91, "RPBE": 3.78}}, "from CH₄, leaving H₂": {"static": {"r²SCAN": 5.47, "r²SCAN+rVV10": 5.39, "PBEsol": 5.2, "RPBE": 5.23}, "with zero-point energies": {"r²SCAN": 4.91, "r²SCAN+rVV10": 4.83, "PBEsol": 4.66, "RPBE": 4.69}}}, "binding energy, eV": {"static": {"r²SCAN": 1.31, "r²SCAN+rVV10": 1.33, "PBEsol": 1.32, "RPBE": 1.13}, "with zero-point energies": {"r²SCAN": 1.31, "r²SCAN+rVV10": 1.34, "PBEsol": 1.32, "RPBE": 1.14}}, "agreement": "r²SCAN, r²SCAN+rVV10, PBEsol and RPBE put the static binding energy from 1.13 to 1.33 eV, a spread of 15% of r²SCAN's value.", "log₁₀ of the vacancies per host atom that would trap half of the guests": {"100 °C": {"r²SCAN": -17.9, "r²SCAN+rVV10": -18.2, "PBEsol": -17.9, "RPBE": -15.4}, "400 °C": {"r²SCAN": -9.9, "r²SCAN+rVV10": -10.1, "PBEsol": -10.0, "RPBE": -8.6}, "800 °C": {"r²SCAN": -6.3, "r²SCAN+rVV10": -6.4, "PBEsol": -6.3, "RPBE": -5.4}}, "the lone vacancy, in r²SCAN": "Its lowest form found isn't the plain one. Site with no atom of its own within 0.7 Å: Ni (2.5 Å from the emptied site). An atom of Ni (0.1 Å from the emptied site) stands on a site of Al.", "in r²SCAN": {"form": "The guest lies 1.13 Å from the nearest site, which is one of Al. Sites with no atom of their own within 0.7 Å: Al (1.1 Å from the guest), Ni (3.3 Å from the guest). An atom of Ni (1.8 Å from the guest) lies off the sites, or shares one.", "guest's nearest atoms' distances, Å": {"Ni": [1.77, 1.91, 1.91, 1.92, 2.0], "Al": [2.0]}, "guest's Bader charge, e": -1.18, "guest's Bader volume, Å³": 9.0, "quanta of the guest's vibrations, meV": [57, 71, 96], "relaxation volume, Å³": 1.4, "strain energy of the fixed cell, eV": 0.0, "atoms around the guest (x y z from it, Å)": "Ni -0.43 -1.67 -0.43; Ni -1.35 0.23 1.33; Ni 1.33 0.23 -1.35; Ni 1.34 0.26 1.34; Ni -1.39 0.38 -1.39; Al 0.00 2.00 0.00; Al -0.01 -1.16 2.86; Al 2.86 -1.16 -0.01; Al -2.85 -1.19 -0.03; Al -0.03 -1.19 -2.85; Ni 1.39 -2.56 1.39; Al -0.02 1.76 2.85; Al 2.85 1.76 -0.02; Al -2.88 1.76 0.01; Al 0.01 1.76 -2.88; Ni 1.54 -2.63 -1.47; Ni -1.47 -2.63 1.54"}}, "at the Ni vacancy": {"lone vacancy's formation energy, eV": {"r²SCAN": 1.12, "r²SCAN+rVV10": 1.15, "PBEsol": 1.15, "RPBE": 1.06}, "solution energy, with the making of the vacancy, eV": {"from diamond": {"static": {"r²SCAN": 3.78, "r²SCAN+rVV10": 3.82, "PBEsol": 3.77, "RPBE": 3.53}}, "from CH₄, leaving H₂": {"static": {"r²SCAN": 5.13, "r²SCAN+rVV10": 5.04, "PBEsol": 5.06, "RPBE": 4.98}, "with zero-point energies": {"r²SCAN": 4.57, "r²SCAN+rVV10": 4.48, "PBEsol": 4.51, "RPBE": 4.43}}}, "binding energy, eV": {"static": {"r²SCAN": 0.45, "r²SCAN+rVV10": 0.48, "PBEsol": 0.39, "RPBE": 0.39}, "with zero-point energies": {"r²SCAN": 0.47, "r²SCAN+rVV10": 0.5, "PBEsol": 0.41, "RPBE": 0.41}}, "agreement": "r²SCAN, r²SCAN+rVV10, PBEsol and RPBE put the static binding energy from 0.39 to 0.48 eV, a spread of 20% of r²SCAN's value.", "log₁₀ of the vacancies per host atom that would trap half of the guests": {"100 °C": {"r²SCAN": -6.8, "r²SCAN+rVV10": -7.2, "PBEsol": -5.9, "RPBE": -5.9}, "400 °C": {"r²SCAN": -4.0, "r²SCAN+rVV10": -4.2, "PBEsol": -3.5, "RPBE": -3.5}, "800 °C": {"r²SCAN": -2.7, "r²SCAN+rVV10": -2.8, "PBEsol": -2.4, "RPBE": -2.4}}, "in r²SCAN": {"form": "The guest lies 1.13 Å from the nearest site, which is one of Ni. Site with no atom of its own within 0.7 Å: Ni (1.1 Å from the guest).", "guest's nearest atoms' distances, Å": {"Ni": [1.95], "Al": [2.0, 2.0, 2.0, 2.0]}, "guest's Bader charge, e": -2.41, "guest's Bader volume, Å³": 15.5, "quanta of the guest's vibrations, meV": [51, 76, 76], "relaxation volume, Å³": 2.3, "strain energy of the fixed cell, eV": 0.0, "atoms around the guest (x y z from it, Å)": "Ni 0.00 0.00 1.95; Al -1.41 1.41 0.26; Al 1.41 -1.41 0.26; Al -1.41 -1.41 0.26; Al 1.41 1.41 0.26; Ni -2.96 0.00 -1.17; Ni 0.00 -2.96 -1.17; Ni 2.96 0.00 -1.17; Ni 0.00 2.96 -1.17; Al -1.41 -1.41 -2.55; Al 1.41 1.41 -2.55; Al -1.41 1.41 -2.55; Al 1.41 -1.41 -2.55; Ni 2.88 0.00 1.74; Ni 0.00 2.88 1.74; Ni -2.88 0.00 1.74; Ni 0.00 -2.88 1.74"}}}, "run_times": ["a perfect crystal, relaxed in r²SCAN in VASP, 5 runs (1 to 2 atoms): 49 to 99 s each on 32 vCPUs (AMD EPYC).", "a perfect crystal, relaxed in PBEsol in VASP, 4 runs (1 to 2 atoms): 27 to 49 s each on 32 vCPUs (AMD EPYC, Intel Xeon).", "a perfect crystal, relaxed in RPBE in VASP, 4 runs (1 to 2 atoms): 27 to 74 s each on 32 vCPUs (AMD EPYC, Intel Xeon).", "a perfect crystal, relaxed in r²SCAN+rVV10 in VASP, 4 runs (1 to 2 atoms): 52 to 110 s each on 32 vCPUs (AMD EPYC, Intel Xeon).", "a reference gas, relaxed in r²SCAN in VASP, with its vibrations, 2 runs (2 to 5 atoms): 197 to 443 s each on 16 vCPUs (AMD EPYC).", "a reference gas, relaxed in PBEsol in VASP, with its vibrations, 2 runs (2 to 5 atoms): 195 to 223 s each on 16 vCPUs (AMD EPYC).", "a reference gas, relaxed in RPBE in VASP, with its vibrations, 2 runs (2 to 5 atoms): 90 to 269 s each on 16 vCPUs (AMD EPYC, Intel Xeon).", "a reference gas, relaxed in r²SCAN+rVV10 in VASP, with its vibrations, 2 runs (2 to 5 atoms): 550 to 2,214 s each on 16 vCPUs (AMD EPYC).", "single points in r²SCAN and r²SCAN+rVV10 in VASP, with Bader charges by critic2, and r²SCAN's levels on the fine mesh, 8 runs (107 to 109 atoms): 1,374 to 3,426 s each on 32 vCPUs (AMD EPYC, Intel Xeon).", "a PBEsol single point in VASP, on the coarse mesh, 8 runs (107 to 109 atoms): 462 to 968 s each on 16 vCPUs (AMD EPYC, Intel Xeon).", "a RPBE single point in VASP, on the coarse mesh, 8 runs (107 to 109 atoms): 502 to 937 s each on 16 vCPUs (AMD EPYC).", "a search for forms and paths with the learned potential PET-OMat-S 1.0, which only proposes structures (109 atoms): 346 s on 8 vCPUs (Intel Xeon).", "a search for forms and paths with the learned potential PET-MAD-S 1.6, which only proposes structures (109 atoms): 915 s on 8 vCPUs (AMD EPYC).", "the choice of the next runs, with any further paths from the learned potential PET-OMat-S 1.0, 3 runs: 2 to 3 s each on 4 vCPUs (AMD EPYC).", "a r²SCAN single point in VASP, to screen a proposed structure, 16 runs (107 to 109 atoms): 489 to 1,689 s each on 16 vCPUs (AMD EPYC, Intel Xeon).", "a r²SCAN relaxation in VASP, with the guest's force constants, 4 runs (108 to 109 atoms): 1,513 to 2,387 s each on 32 vCPUs (AMD EPYC, Intel Xeon).", "a r²SCAN search for a saddle in VASP, with the guest's force constants and a descent to its ends (109 atoms): 2,204 s on 32 vCPUs (Intel Xeon).", "PBEsol single points in VASP, with and without spin, 4 runs (108 to 109 atoms): 1,206 to 1,778 s each on 16 vCPUs (AMD EPYC).", "a search for single sites' forms with the learned potential PET-MAD-S 1.6, which only proposes structures, 2 runs (107 atoms): 246 to 371 s each on 4 vCPUs (AMD EPYC).", "a search for single sites' forms with the learned potential PET-OMat-S 1.0, which only proposes structures, 2 runs (107 atoms): 236 to 317 s each on 4 vCPUs (AMD EPYC).", "a r²SCAN relaxation in VASP, 2 runs (107 atoms): 1,258 to 2,223 s each on 32 vCPUs (AMD EPYC).", "a search for the guest's forms at a vacancy with the learned potential PET-OMat-S 1.0, which only proposes structures, 4 runs (108 atoms): 84 to 156 s each on 8 vCPUs (AMD EPYC, Intel Xeon).", "a search for the guest's forms at a vacancy with the learned potential PET-MAD-S 1.6, which only proposes structures, 2 runs (108 atoms): 183 to 497 s each on 8 vCPUs (AMD EPYC)."]}